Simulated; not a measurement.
{"property": "ideal tensile strength", "host": "CdSe", "host_structure": "zinc-blende", "load": "tension along [1 1 1]", "series": ["Ideal strengths of zinc-blende CdSe", "The ideal strength of zinc-blende crystals in tension along [1 1 1]"], "definition": "The crystal is stretched along [1 1 1], which is z, with its atoms and the other five stresses relaxed. The x axis is along [1 -1 0]. The ideal strength is the first peak of the true stress against the engineering strain, along a path that keeps the cell's periodicity and the symmetry that the load leaves. It is an upper bound for a crystal with no defects, and real ones usually fail far below it.", "method": "r²SCAN, PBEsol and RPBE each relaxed the crystal and followed its own path, in VASP 6.6.1 (a patched build), in a cell of 2 atoms with 4,096 k-points and Gaussian smearing of 0.1 eV. All values are from plane waves to 600 eV and the PAW datasets Cd_GW and Se_GW. Stresses were corrected for the basis's Pulay stress. An optimiser of ours relaxed whatever the load's symmetry leaves free, until what was left should change the stress by about 1% or 0.02 GPa, though a point, even the peak, can be some 6% high where the crystal is about to give way. The highest point was then nudged, within that symmetry, and relaxed again more tightly. A fall of under 2% or 0.03 GPa isn't counted as a peak. The peak is the highest calculated point, so its strain can be off by half a step, and its stress can be about 2% low. HSE06 is a single point at r²SCAN's peak, on 125 k-points. Its stress is the slope of its energy along that path, with r²SCAN's change to the finer mesh added, so it only estimates its own peak. The runs had no spin, and at the highest stress a start from parallel moments found no lower state. r²SCAN's path was tested near its highest stress, and further back if it was unstable there. The test took the phonons by finite displacements (Phonopy), at the 16 wavevectors of a supercell of 32 atoms with 54 k-points, and long waves in every direction from the elastic constants under that stress. It misses instabilities at other wavevectors, and any that has healed by that strain. Wavevectors are in the conventional cell's reciprocal vectors. Gaps are those on the k-mesh. There is no spin–orbit coupling, zero-point motion or temperature.", "known_errors": "On the cases calculated so far, the main method missed its check against published measurements, most of them taken from abstracts or at second hand: the limit in tension should be at least the strength of the best whiskers, nanowires and sheets, and was 2.4 times that at the median of 31 axes. But it was over 10% below in 5, mostly fcc metals along [1 1 0], whose measurements are themselves doubtful. Over all, the order was right in 84% of the pairs whose measurements differ by over 30%. In a sample of cases, a finer k-mesh with less smearing moved most peaks by under 1%, but several metals' by up to 7%. Where a curve pauses, the mesh can also decide whether that pause counts as the first peak, and so change the value severalfold. Single points in a second code, our DFT code, on the same structures gave most peak stresses within 2%, and all over 1 GPa within 6%. Where PBEsol's peak was estimated in the same way as HSE06's, as a test, it missed that functional's own by 1% at the median, but by over 10% in a few cases.", "peak_stress_GPa": {"r2SCAN": 8.64, "PBEsol": 8.96, "RPBE": 5.36, "HSE06": 8.08}, "agreement": "The methods span 3.6 GPa, or 46% of their mean size.", "strain_at_the_peak_percent": {"r2SCAN": 16.4, "PBEsol": 16.9, "RPBE": 12.5}, "how_the_path_ends": {"r2SCAN, PBEsol and RPBE": "The stress passes through a smooth peak."}, "earlier_instability": "In r²SCAN no tested phonon or long wave is clearly unstable at a strain of 15.0%, where the stress is 98% of its highest.", "peak_stress_over_modulus_under_this_load_r2SCAN": 0.145, "unstrained_crystal": {"space_group": "F-43m (216)", "conventional_cell_to_which_the_indices_refer": {"r2SCAN": {"a_ang": 6.13}, "PBEsol": {"a_ang": 6.082}, "RPBE": {"a_ang": 6.284}}, "modulus_under_this_load_from_the_elastic_constants_r2SCAN_GPa": 59, "the_same_from_a_parabola_through_the_path's_first_three_points_r2SCAN_GPa": 60, "structure_r2SCAN": {"cell_ang": [[-2.167, -1.251, 3.539], [2.167, -1.251, 3.539], [0.0, 2.503, 3.539]], "atoms_ang": ["Cd 0.000 0.000 0.000", "Se 0.000 0.000 2.654"]}}, "path_r2SCAN": {"columns": ["strain_percent", "stress_GPa", "energy_meV_per_atom", "volume_change_percent", "strain_along_x_percent", "strain_along_y_percent", "the_Cd–Se_bond_that_stretches_most_ang", "gap_eV"], "rows": ["0.0 | 0.0 | 0.0 | 0.0 | 0.0 | 0.0 | 2.654 | 1.03", "1.0 | 0.6 | 0.5 | 0.4 | -0.3 | -0.3 | 2.662 | 1.0", "2.5 | 1.52 | 3.4 | 0.9 | -0.8 | -0.8 | 2.674 | 0.94", "5.0 | 3.1 | 13.6 | 1.9 | -1.5 | -1.5 | 2.699 | 0.84", "7.5 | 4.71 | 30.5 | 3.0 | -2.1 | -2.1 | 2.732 | 0.72", "10.0 | 6.24 | 54.1 | 4.1 | -2.7 | -2.7 | 2.774 | 0.58", "12.5 | 7.58 | 83.5 | 5.5 | -3.2 | -3.2 | 2.829 | 0.46", "15.0 | 8.48 | 117.5 | 7.5 | -3.3 | -3.3 | 2.914 | 0.4", "16.4 | 8.64 | 138.2 | 8.9 | -3.3 | -3.3 | 2.978 | 0.41", "17.5 | 8.64 | 153.6 | 9.9 | -3.3 | -3.3 | 3.026 | 0.42", "18.1 | 8.37 | 162.4 | 10.9 | -3.1 | -3.1 | 3.072 | 0.48", "18.8 | 8.1 | 171.1 | 11.8 | -3.0 | -3.0 | 3.116 | 0.53", "20.0 | 7.28 | 187.4 | 13.9 | -2.6 | -2.6 | 3.219 | 0.67"]}, "tests_of_stability_r2SCAN": {"columns": ["strain_percent", "lowest_phonon", "stiffness_of_the_softest_long_wave_GPa"], "rows": ["15.0 | 0.97 THz at q = (0, 0.5, -0.5) | 5.2"]}, "path_PBEsol_strain_percent_and_stress_GPa": "0.0 0.0; 1.0 0.6; 2.5 1.52; 5.0 3.1; 7.5 4.7; 10.0 6.24; 12.5 7.61; 15.0 8.63; 16.9 8.96; 17.5 8.93; 18.8 8.67; 20.0 7.88", "path_RPBE_strain_percent_and_stress_GPa": "0.0 0.0; 1.0 0.54; 2.5 1.34; 5.0 2.67; 7.5 3.87; 10.0 4.86; 12.5 5.36; 13.8 5.33; 15.0 5.01", "at_the_highest_stress_r2SCAN": {"space_group": "R3m (160)", "stresses_xx_yy_zz_yz_xz_xy_GPa_tension_positive": [-0.01, -0.01, 8.64, 0.0, 0.0, 0.0], "bonds_in_the_cell_with_their_lengths_unstrained_and_here_ang": ["1 Cd–Se: 2.65 to 2.98", "3 Cd–Se: 2.65 to 2.68"], "structure": {"cell_ang": [[-2.096, -1.21, 4.121], [2.096, -1.21, 4.121], [0.0, 2.42, 4.121]], "atoms_ang": ["Cd 0.000 0.000 0.056", "Se 0.000 0.000 3.034"]}}, "gaps_there_on_HSE06's_mesh_eV": {"HSE06": 0.81, "r2SCAN": 0.4}, "run_times": ["r²SCAN relaxation of the crystal, in VASP (2 atoms): 182 s on 16 vCPUs (AMD EPYC).", "r²SCAN relaxations along the path, in VASP (2 atoms): 1,360 s on 16 vCPUs (Intel Xeon).", "r²SCAN single point at the peak, and a trial of moments, in VASP (2 atoms): 466 s on 16 vCPUs (AMD EPYC).", "HSE06 single point at the peak, in VASP (2 atoms): 184 s on 32 vCPUs (AMD EPYC).", "r²SCAN single point at the peak, in VASP (2 atoms): 13 s on 16 vCPUs (AMD EPYC).", "r²SCAN phonons and stiffness of the unstrained crystal, in VASP (32 atoms): 2,410 s on 32 vCPUs (AMD EPYC).", "r²SCAN phonons and stiffness of the strained crystal, in VASP (32 atoms): 2,976 s on 32 vCPUs (AMD EPYC).", "PBEsol relaxation of the crystal, in VASP (2 atoms): 34 s on 16 vCPUs (Intel Xeon).", "PBEsol relaxations along the path, in VASP (2 atoms): 472 s on 16 vCPUs (AMD EPYC).", "RPBE relaxation of the crystal, in VASP (2 atoms): 61 s on 16 vCPUs (AMD EPYC).", "RPBE relaxations along the path, in VASP (2 atoms): 450 s on 16 vCPUs (AMD EPYC)."]}